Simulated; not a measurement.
{"material": "Pnma Ni₂Si(001) on R-3 BaSnF₆(01-12)", "family": "metals on semiconductors and insulators", "design": {"substrate": "BaSnF6", "film": "Ni2Si", "fit": 1}, "method": "One abrupt interface between two stoichiometric slabs in vacuum, at 0 K, with the film strained to the substrate. Indices are on the axes of each space group's standard setting. Each crystal was relaxed beforehand in r²SCAN+rVV10 in VASP. The learned potential PET-MAD ranked its faces and endings, and with D3 chose the arrangement, and but for magnetic metals and some other magnets set the film's thinning and inner displacements and each slab's far face, which DFT holds as they are. r²SCAN+rVV10 in our DFT code (PAW, 480 eV, dipole correction) relaxed up to 6 Å on each side of the interface, and the same atoms of each slab alone, for up to three pairs of endings. The values are those of the pair with the highest work of separation less the cost of its two cuts, which is the potential's less what the bare slabs gain in DFT. Band edges are those of the unstrained bulk crystals in HSE06, plus any spin–orbit shift from r²SCAN in VASP, lined up by the atoms' potentials in each slab's middle, and followed to the interface along any field there.", "check_against_measurements": {"summary": "The barriers were compared with published measurements on 249 pairs, whatever face was measured and with a pair's two barriers related by its measured gap, and were 0.45 eV off for electrons and 0.53 for holes (root mean square), with the largest misses on wide gaps. Their differences between two substrates under one metal beat predicting none, though for electrons only narrowly without the gaps of over 5 eV, but those between two metals on one substrate didn't: they were 0.44 eV off against 0.38, though 70% of those measured at 0.2 eV or more had the right sign. The works were compared with those of 62 pairs, mostly from liquid drops on ceramics or glass and then raised by 28% (the median by which the solid metals' calculated surface energies exceed their liquids' measured surface tensions), and were 0.76 J/m² too high on average, most of all on nitrides, SiC and diamond, and their differences were worse than predicting none (1.04 against 0.54 J/m²). The dipole is unchecked. Where two metals' barriers were calculated to differ by 0.65 eV or more, the measured difference was typically a third of that, so a ranking of metals is the calculation's, and may not hold in real contacts. The 25 electron barriers that were calculated at 0.6 eV or less, with 1.5 eV or more for holes, were 0.5 eV too low on average. About a fifth of the library was added after this comparison: most of its magnets, ordered alloys and semimetals, every crystal of over 24 atoms, and those with Pr, Nd or a noble gas. Eleven electron barriers with those metals, seven of them Cr's, were then 0.77 eV off, or 0.43 without Cr on BN, which was 2.2 eV too low. Three more were stopped unfinished.", "properties": {"electron barrier": {"bar": "missed, with an error in a change of substrate of 0.63 eV, against a bar of 0.40 and 1.31 for predicting no change", "least_change_taken_as_resolved": "0.65 eV"}, "hole barrier": {"bar": "missed, with an error in a change of substrate of 0.80 eV, against a bar of 0.40 and 1.71 for predicting no change", "least_change_taken_as_resolved": "0.8 eV"}}, "failed": {"a barrier's change between two metals on one substrate": "an error of 0.44 eV, against a bar of 0.40 and 0.38 for predicting no change", "work of separation": "an error in a change of 1.04 J/m², against a bar of 0.45 and 0.54 for predicting no change"}}, "known_limit": "Against measurements of liquid metals on crystals with a gap, this method's works of separation did worse than predicting no change. They are those of ideal, clean faces, and can be many times the measured ones, above all on diamond, SiC and nitrides.", "warnings": ["Nothing tests how far the two crystals would react in time, or whether this interface could be grown. Other faces, endings or oxygen contents can give very different values."], "substrate": {"formula": "BaSnF6", "space_group": "R-3", "lattice_lengths_A": [7.32, 7.32, 7.318], "face": "(01-12)", "cells_in_the_ending": 1, "outer_planes_before_relaxing": "F, F at 0.9 Å, F at 1.3 Å, BaSn at 1.8 Å", "on_the_relaxed_bare_face": "each element's outermost atom lies at a depth of 0.0 Å for F, 1.6 Å for Sn and 1.9 Å for Ba", "hse06_gap_eV": 7.75, "r2scan_rvv10_gap_without_spin_orbit_coupling_eV": 6.27, "spin_orbit_coupling_included": true, "bare_ionisation_energy_eV": 11.05, "bare_electron_affinity_eV": 3.3}, "film": {"formula": "Ni2Si", "space_group": "Pnma", "lattice_lengths_A": [4.913, 3.698, 6.996], "face": "(001)", "cells_in_the_ending": 1, "outer_planes_before_relaxing": "Ni, Si at 0.6 Å, Ni at 1.0 Å, Ni at 1.9 Å", "on_the_relaxed_bare_face": "each element's outermost atom lies at a depth of 0.0 Å for Ni and 0.5 Å for Si", "note": "The lattice lengths are the unstrained crystal's, and the bare levels the strained film's.", "bare_work_function_eV": 4.77}, "fit": "2 cells of Ni₂Si(001) on 1 of BaSnF₆(01-12), with [100] along [01-1-1], in 35.7 Å² and 96 atoms; the film is strained by −0.7% and −1.0% in the plane and +0.9% along its normal", "values": {"electron_barrier_eV": 1.08, "hole_barrier_eV": 6.67, "work_of_separation_J_per_m2": 0.59, "shortest_distance_across_A": 2.1, "interface_dipole_eV": 0.39}, "standard_errors": {}, "definitions": {"electron_barrier_eV": "The substrate's conduction edge less the Fermi level.", "hole_barrier_eV": "The Fermi level less the substrate's valence edge.", "work_of_separation_J_per_m2": "The energy to part the interface into two relaxed slabs, with the film still strained.", "shortest_distance_across_A": "The shortest distance between an atom of the substrate and one of the film.", "interface_dipole_eV": "How far joining raises the film's levels against the substrate's, from where a common vacuum level puts them."}, "search": ["the learned potential PET-MAD, with D3's dispersion, relaxed 96 placings of 3 pairs of endings, and has a work of separation of 0.88 J/m² for this one", "BaSnF₆ ends, before relaxing and in one cell of its face, in F, F at 0.9 Å, F at 1.3 Å, BaSn at 1.8 Å", "Ni₂Si ends, before relaxing and in one cell of its face, in Ni, Si at 0.6 Å, Ni at 1.0 Å, Ni at 1.9 Å"], "other_endings": ["in the same DFT with Ni₂Si ending in Ni, Si at 0.4 Å, Ni at 1.0 Å, Ni at 1.6 Å, which ranks 0.12 J/m² behind: electron barrier 0.68 eV, hole barrier 7.07 eV, dipole +0.58 eV and work of separation 0.43 J/m², with a bare work function of 4.56 eV for Ni₂Si and Si–F nearest across (its joined cell's furthest atom, of F, moved 0.87 Å)", "in the same DFT with Ni₂Si ending in Si, Ni at 0.4 Å, Ni at 1.2 Å, Si at 1.6 Å, which ranks 0.14 J/m² behind: electron barrier 0.71 eV, hole barrier 7.04 eV, dipole +1.01 eV and work of separation 0.48 J/m², with a bare work function of 5.02 eV for Ni₂Si and Si–F nearest across (its joined cell's furthest atom, of F, moved 0.32 Å)"], "bonding": "shortest distance across 2.10 Å (Ni–F, the film's atom first); contacts within 1.17 times their covalent radii and 0.7 Å of both atoms' shortest: Ni–F 2.8 per nm² at 2.10 Å, Si–Ba 2.8 per nm² at 3.67 Å", "structure": {"cell_A": [[4.88, 0.0, 0.0], [0.0, 7.32, 0.0], [0.0, 0.0, 48.0]], "symbols": "F F F Ba Sn F F F F F F Ba Sn F F F F F F Ba Sn F F F F F F Ba Sn F F F F F F Ba Sn F F F F F F Ba Sn F F F Ni Si Ni Ni Si Ni Ni Si Ni Ni Si Ni Ni Si Ni Ni Si Ni Ni Si Ni Ni Si Ni Ni Si Ni Ni Si Ni Ni Si Ni Ni Si Ni Ni Si Ni Ni Si Ni Ni Si Ni Ni Si Ni", "substrate_atoms": 48, "positions_from_the_learned_potential_A": [[3.31, 6.94, 7.05], [0.23, 1.64, 8.04], [0.68, 5.9, 8.31], [1.84, 3.64, 8.99], [4.23, 7.31, 8.69], [2.71, 1.14, 9.36], [3.2, 5.86, 9.68], [4.19, 3.31, 10.25], [0.08, 0.35, 10.52], [0.94, 5.15, 11.21], [1.54, 2.56, 11.55], [2.45, 7.31, 11.96], [4.86, 3.66, 12.08], [3.28, 4.74, 12.57], [3.93, 2.16, 12.94], [4.81, 6.9, 13.42], [0.68, 4.08, 13.88], [1.56, 1.5, 14.36], [2.18, 6.23, 14.72], [3.05, 3.66, 15.23], [0.61, 0.0, 15.23], [3.91, 1.09, 15.75], [4.54, 5.82, 16.1], [0.54, 3.24, 16.59], [1.29, 0.42, 17.05], [2.17, 5.16, 17.53], [2.79, 2.57, 17.89], [3.66, 0.0, 18.4], [1.22, 3.66, 18.4], [4.52, 4.75, 18.91], [0.27, 2.16, 19.27], [1.15, 6.9, 19.76], [1.9, 4.08, 20.22], [2.74, 1.51, 20.8], [3.4, 6.25, 21.12], [4.27, 3.65, 21.48], [1.8, 7.29, 21.57], [0.23, 1.05, 22.15], [0.89, 5.78, 22.45], [1.79, 3.15, 23.0], [2.44, 0.35, 23.45], [3.43, 5.12, 23.75], [4.11, 2.58, 24.43], [4.78, 7.28, 24.67], [2.5, 3.68, 24.75], [0.98, 4.85, 25.22], [1.78, 2.03, 25.64], [3.28, 4.58, 26.34], [4.36, 1.59, 40.95], [3.2, 3.42, 40.44], [0.89, 3.42, 40.06], [2.47, 1.59, 39.25], [0.23, 1.59, 38.84], [3.87, 3.42, 38.13], [1.44, 3.42, 37.6], [2.66, 1.59, 36.93], [0.07, 1.59, 36.55], [3.31, 3.41, 35.7], [0.71, 3.43, 35.33], [1.93, 1.59, 34.66], [4.37, 1.59, 34.07], [3.15, 3.43, 33.4], [0.87, 3.43, 33.05], [2.52, 1.59, 32.17], [0.23, 1.59, 31.82], [3.91, 3.43, 31.14], [1.46, 3.43, 30.65], [2.62, 1.58, 29.83], [0.03, 1.57, 29.51], [3.34, 3.41, 28.72], [0.79, 3.41, 28.43], [1.87, 1.61, 27.68], [4.36, 5.25, 40.95], [3.2, 7.08, 40.44], [0.89, 7.08, 40.06], [2.47, 5.25, 39.25], [0.23, 5.25, 38.84], [3.87, 7.08, 38.13], [1.44, 7.08, 37.6], [2.66, 5.25, 36.93], [0.07, 5.25, 36.55], [3.31, 7.07, 35.7], [0.71, 7.09, 35.33], [1.93, 5.25, 34.66], [4.37, 5.25, 34.07], [3.15, 7.09, 33.4], [0.87, 7.09, 33.05], [2.51, 5.26, 32.18], [0.22, 5.26, 31.81], [3.89, 7.08, 31.12], [1.45, 7.08, 30.63], [2.67, 5.27, 29.86], [0.07, 5.27, 29.49], [3.35, 7.09, 28.64], [0.81, 7.09, 28.32], [1.88, 5.23, 27.72]], "relaxed_positions_A": [[3.31, 6.94, 7.05], [0.23, 1.64, 8.04], [0.68, 5.9, 8.31], [1.84, 3.64, 8.99], [4.23, 7.31, 8.69], [2.71, 1.14, 9.36], [3.2, 5.86, 9.68], [4.19, 3.31, 10.25], [0.08, 0.35, 10.52], [0.94, 5.15, 11.21], [1.54, 2.56, 11.55], [2.45, 7.31, 11.96], [4.86, 3.66, 12.08], [3.28, 4.74, 12.57], [3.93, 2.16, 12.94], [4.81, 6.9, 13.42], [0.68, 4.08, 13.88], [1.56, 1.5, 14.36], [2.18, 6.23, 14.72], [3.05, 3.66, 15.23], [0.61, 0.0, 15.23], [3.91, 1.09, 15.75], [4.54, 5.82, 16.1], [0.54, 3.24, 16.59], [1.29, 0.42, 17.05], [2.17, 5.16, 17.53], [2.79, 2.57, 17.89], [3.66, 0.0, 18.4], [1.22, 3.66, 18.4], [4.52, 4.75, 18.91], [0.27, 2.16, 19.27], [1.15, 6.9, 19.76], [1.9, 4.08, 20.22], [2.74, 1.49, 20.76], [3.4, 6.25, 21.05], [4.29, 3.63, 21.57], [1.81, 7.29, 21.58], [0.23, 1.03, 22.12], [0.87, 5.77, 22.39], [1.8, 3.13, 22.95], [2.43, 0.33, 23.44], [3.38, 5.12, 23.65], [4.08, 2.59, 24.34], [4.73, 7.26, 24.74], [2.47, 3.7, 24.72], [0.91, 4.85, 25.04], [1.77, 2.04, 25.58], [3.25, 4.74, 26.22], [4.34, 1.6, 40.98], [3.17, 3.43, 40.47], [0.87, 3.43, 40.09], [2.45, 1.6, 39.28], [0.21, 1.6, 38.87], [3.85, 3.43, 38.16], [1.42, 3.43, 37.63], [2.64, 1.6, 36.97], [0.05, 1.6, 36.58], [3.29, 3.42, 35.73], [0.69, 3.44, 35.36], [1.91, 1.6, 34.69], [4.34, 1.6, 34.1], [3.13, 3.44, 33.43], [0.86, 3.43, 33.07], [2.53, 1.6, 32.19], [0.26, 1.6, 31.82], [3.92, 3.44, 31.17], [1.47, 3.44, 30.63], [2.67, 1.59, 29.87], [0.06, 1.6, 29.51], [3.35, 3.42, 28.72], [0.76, 3.43, 28.36], [1.91, 1.61, 27.73], [4.34, 5.26, 40.98], [3.17, 7.09, 40.47], [0.87, 7.09, 40.09], [2.45, 5.26, 39.28], [0.21, 5.26, 38.87], [3.85, 7.09, 38.16], [1.42, 7.09, 37.63], [2.64, 5.26, 36.97], [0.05, 5.26, 36.58], [3.29, 7.08, 35.73], [0.69, 7.1, 35.36], [1.91, 5.26, 34.69], [4.34, 5.26, 34.1], [3.13, 7.1, 33.43], [0.86, 7.1, 33.06], [2.53, 5.27, 32.2], [0.26, 5.27, 31.81], [3.91, 7.1, 31.15], [1.46, 7.09, 30.61], [2.71, 5.28, 29.9], [0.08, 5.27, 29.5], [3.36, 7.1, 28.65], [0.77, 7.1, 28.3], [1.92, 5.26, 27.76]], "largest_force_eV_per_A": 0.018}, "run_times": ["structure search with the learned potential PET-MAD and D3 (96 atoms): 398 s on 16 vCPUs (AMD EPYC).", "r²SCAN+rVV10 potentials and edges of a bulk crystal in our DFT code (8 atoms): 6 s on 16 vCPUs (AMD EPYC).", "HSE06 band edges of a bulk crystal in our DFT code (8 atoms): 8 s on 16 vCPUs (AMD EPYC).", "r²SCAN+rVV10 relaxation of a slab in our DFT code, 7 runs (48 to 96 atoms): 51 to 440 s each on 16 vCPUs (Intel Xeon).", "r²SCAN+rVV10 single point of a slab in our DFT code, 7 runs (48 to 96 atoms): 61 to 258 s each on 16 vCPUs (Intel Xeon)."]}